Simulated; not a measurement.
{"material": "Cmce P(010) on P6₃/mmc MoSe₂(0001)", "family": "junctions of semiconductors and insulators", "design": {"substrate": "MoSe2", "film": "P", "fit": 1}, "method": "One abrupt interface between two stoichiometric slabs in vacuum, at 0 K, with the film strained to the substrate. Indices are on the axes of each space group's standard setting. Each crystal was relaxed beforehand in r²SCAN+rVV10 in VASP. The learned potential PET-MAD ranked its faces and endings, and with D3 chose the arrangement, and but for magnetic metals and some other magnets set the film's thinning and inner displacements and each slab's far face, which DFT holds as they are. r²SCAN+rVV10 in our DFT code (PAW, 480 eV, dipole correction) relaxed up to 6 Å on each side of the interface, and the same atoms of each slab alone, for up to three pairs of endings. The values are those of the pair with the highest work of separation less the cost of its two cuts, which is the potential's less what the bare slabs gain in DFT. Band edges are those of the unstrained bulk crystals in HSE06, plus any spin–orbit shift from r²SCAN in VASP, lined up by the atoms' potentials in each slab's middle, and followed to the interface along any field there.", "check_against_measurements": {"summary": "The valence offsets were compared with published measurements on 103 pairs, whatever face was measured, and the conduction offsets on 40, many of them derived from measured gaps. They were 0.91 and 0.93 eV off (root mean square). Half of the valence offsets were within 0.38 eV, but 19 missed by over 1 eV, and the worst by 3.9 eV. Sorted afterwards, those with a face that is said to be made neutral by a partly filled plane, or with a warning of a field, did no better than predicting no change, and those with a gap of over 6 eV were about 1.2 eV off. The work and the dipole are unchecked. About a fifth of the library was added after this comparison: most of its magnets, ordered alloys and semimetals, every crystal of over 24 atoms, and those with Pr, Nd or a noble gas.", "properties": {"valence offset": {"bar": "missed, with a mean error in a change of 0.92 eV, against a bar of 0.35 and 1.76 for predicting no change", "least_change_taken_as_resolved": "0.95 eV"}, "conduction offset": {"bar": "missed, with a mean error in a change of 0.70 eV, against a bar of 0.35 and 1.42 for predicting no change", "least_change_taken_as_resolved": "0.95 eV"}}}, "known_limit": "Our DFT code often warns that a k-mesh, which is shifted off Γ, lacks the crystal's symmetry. For 107 bulk crystals with that warning, the HSE06 gaps were within 0.1 eV of VASP's. Its effect on the slabs is untested.", "warnings": ["Nothing tests how far the two crystals would react in time, or whether this interface could be grown. Other faces, endings or oxygen contents can give very different values."], "caution": "Some of these results are doubtful; see the notes after them.", "substrate": {"formula": "MoSe2", "space_group": "P6_3/mmc", "lattice_lengths_A": [3.31, 3.31, 13.126], "face": "(0001)", "cells_in_the_ending": 1, "outer_planes_before_relaxing": "Se, Mo at 1.7 Å", "on_the_relaxed_bare_face": "each element's outermost atom lies at a depth of 0.0 Å for Se and 1.7 Å for Mo", "hse06_gap_eV": 1.4, "r2scan_rvv10_gap_without_spin_orbit_coupling_eV": 1.0, "spin_orbit_coupling_included": true, "bare_ionisation_energy_eV": 5.4, "bare_electron_affinity_eV": 4.0}, "film": {"formula": "P", "space_group": "Cmce", "lattice_lengths_A": [3.287, 10.659, 4.484], "face": "(010)", "cells_in_the_ending": 1, "outer_planes_before_relaxing": "P₂, P₂ at 2.1 Å", "note": "The lattice lengths are the unstrained crystal's, and the bare levels the strained film's.", "hse06_gap_eV": 0.39, "r2scan_rvv10_gap_without_spin_orbit_coupling_eV": 0.01, "spin_orbit_coupling_included": false, "bare_ionisation_energy_eV": 4.61, "bare_electron_affinity_eV": 4.21}, "fit": "4 cells of P(010) on 6 of MoSe₂(0001), with [100] along [11-20], in 56.9 Å² and 152 atoms; the film is strained by +0.7% and −4.1% in the plane and −0.4% along its normal", "values": {"valence_offset_eV": 0.87, "conduction_offset_eV": -0.14, "work_of_separation_J_per_m2": 0.38, "shortest_distance_across_A": 3.47, "interface_dipole_eV": 0.08, "alignment": "between types I and II, as the two conduction edges are nearly level"}, "standard_errors": {}, "definitions": {"valence_offset_eV": "The film's valence edge less the substrate's.", "conduction_offset_eV": "The film's conduction edge less the substrate's.", "work_of_separation_J_per_m2": "The energy to part the interface into two relaxed slabs, with the film still strained.", "shortest_distance_across_A": "The shortest distance between an atom of the substrate and one of the film.", "interface_dipole_eV": "How far joining raises the film's levels against the substrate's, from where a common vacuum level puts them."}, "search": ["the learned potential PET-MAD, with D3's dispersion, relaxed 32 placings, and has a work of separation of 0.38 J/m² for this one", "MoSe₂ ends, before relaxing and in one cell of its face, in Se, Mo at 1.7 Å", "P ends, before relaxing and in one cell of its face, in P₂, P₂ at 2.1 Å"], "other_endings": [], "bonding": "shortest distance across 3.47 Å (P–Se, the film's atom first); contacts within 1.17 times their covalent radii and 0.7 Å of both atoms' shortest: none", "structure": {"cell_A": [[3.31, 0.0, 0.0], [0.0, 17.199, 0.0], [0.0, 0.0, 64.0]], "symbols": "Se Mo Se Se Mo Se Se Mo Se Se Mo Se Se Mo Se Se Mo Se Se Mo Se Se Mo Se Se Mo Se Se Mo Se Se Mo Se Se Mo Se Se Mo Se Se Mo Se Se Mo Se Se Mo Se Se Mo Se Se Mo Se Se Mo Se Se Mo Se Se Mo Se Se Mo Se Se Mo Se Se Mo Se P P P P P P P P P P P P P P P P P P P P P P P P P P P P P P P P P P P P P P P P P P P P P P P P P P P P P P P P P P P P P P P P P P P P P P P P P P P P P P P P", "substrate_atoms": 72, "positions_from_the_learned_potential_A": [[1.66, 0.96, 7.14], [0.0, 1.91, 8.8], [1.66, 0.95, 10.45], [3.31, 1.91, 13.73], [1.66, 0.96, 15.39], [3.31, 1.91, 17.05], [1.66, 0.96, 20.3], [3.31, 1.91, 21.95], [1.66, 0.96, 23.61], [0.01, 1.92, 26.87], [1.66, 0.97, 28.52], [0.01, 1.93, 30.17], [0.0, 3.82, 7.14], [1.66, 4.78, 8.8], [0.0, 3.82, 10.45], [1.66, 4.78, 13.73], [3.31, 3.82, 15.39], [1.66, 4.78, 17.05], [3.31, 3.82, 20.3], [1.66, 4.78, 21.95], [3.31, 3.82, 23.61], [1.66, 4.79, 26.86], [0.01, 3.83, 28.51], [1.67, 4.79, 30.16], [1.66, 6.69, 7.14], [0.0, 7.64, 8.8], [1.66, 6.69, 10.45], [0.0, 7.64, 13.73], [1.66, 6.69, 15.39], [0.0, 7.64, 17.05], [1.66, 6.69, 20.3], [0.0, 7.64, 21.95], [1.66, 6.69, 23.61], [0.01, 7.65, 26.85], [1.66, 6.7, 28.51], [0.01, 7.65, 30.16], [0.0, 9.55, 7.14], [1.66, 10.51, 8.8], [0.0, 9.55, 10.45], [1.66, 10.51, 13.73], [3.31, 9.56, 15.39], [1.66, 10.51, 17.05], [3.31, 9.56, 20.3], [1.66, 10.51, 21.95], [3.31, 9.56, 23.61], [1.66, 10.52, 26.86], [0.01, 9.56, 28.51], [1.66, 10.51, 30.16], [1.66, 12.42, 7.14], [0.0, 13.38, 8.8], [1.66, 12.42, 10.45], [0.0, 13.38, 13.73], [1.66, 12.42, 15.39], [0.0, 13.38, 17.05], [1.66, 12.42, 20.3], [0.0, 13.38, 21.95], [1.66, 12.42, 23.61], [0.01, 13.39, 26.87], [1.66, 12.42, 28.52], [0.01, 13.38, 30.17], [0.0, 15.29, 7.14], [1.66, 16.24, 8.8], [0.0, 15.29, 10.45], [1.66, 16.24, 13.73], [3.31, 15.29, 15.39], [1.66, 16.24, 17.05], [3.31, 15.29, 20.3], [1.66, 16.24, 21.95], [3.31, 15.29, 23.61], [1.66, 16.25, 26.88], [0.01, 15.3, 28.53], [1.66, 16.26, 30.17], [0.05, 9.82, 56.86], [1.71, 11.27, 56.85], [0.05, 9.12, 54.74], [1.71, 7.66, 54.73], [1.71, 9.79, 51.58], [0.06, 11.25, 51.57], [1.71, 9.1, 49.45], [0.06, 7.64, 49.44], [0.06, 9.79, 46.27], [1.72, 11.25, 46.26], [0.06, 9.1, 44.14], [1.71, 7.64, 44.13], [1.71, 9.79, 40.96], [0.06, 11.25, 40.96], [1.71, 9.1, 38.83], [0.06, 7.64, 38.82], [0.04, 9.81, 35.62], [1.7, 11.27, 35.64], [0.05, 9.13, 33.49], [1.7, 7.67, 33.49], [0.05, 5.52, 56.86], [1.71, 6.97, 56.85], [0.05, 4.82, 54.74], [1.71, 3.36, 54.73], [1.71, 5.49, 51.58], [0.06, 6.95, 51.57], [1.71, 4.8, 49.45], [0.06, 3.34, 49.44], [0.06, 5.49, 46.27], [1.72, 6.95, 46.26], [0.06, 4.8, 44.14], [1.71, 3.34, 44.13], [1.71, 5.49, 40.96], [0.06, 6.95, 40.96], [1.71, 4.8, 38.83], [0.06, 3.34, 38.82], [0.05, 5.51, 35.61], [1.7, 6.96, 35.6], [0.05, 4.81, 33.49], [1.7, 3.34, 33.48], [0.05, 1.22, 56.86], [1.71, 2.67, 56.85], [0.05, 0.52, 54.74], [1.71, 16.26, 54.73], [1.71, 1.19, 51.58], [0.06, 2.65, 51.57], [1.71, 0.5, 49.45], [0.06, 16.24, 49.44], [0.06, 1.19, 46.27], [1.72, 2.65, 46.26], [0.06, 0.5, 44.14], [1.71, 16.24, 44.13], [1.71, 1.19, 40.96], [0.06, 2.65, 40.96], [1.71, 0.5, 38.83], [0.06, 16.24, 38.82], [0.05, 1.21, 35.64], [1.7, 2.66, 35.6], [0.05, 0.42, 33.56], [1.71, 16.16, 33.66], [0.05, 14.12, 56.86], [1.71, 15.57, 56.85], [0.05, 13.42, 54.74], [1.71, 11.96, 54.73], [1.71, 14.09, 51.58], [0.06, 15.54, 51.57], [1.71, 13.4, 49.45], [0.06, 11.94, 49.44], [0.06, 14.09, 46.27], [1.72, 15.54, 46.26], [0.06, 13.4, 44.14], [1.71, 11.94, 44.13], [1.71, 14.09, 40.96], [0.06, 15.54, 40.96], [1.71, 13.4, 38.83], [0.06, 11.94, 38.82], [0.05, 14.1, 35.8], [1.71, 15.57, 35.8], [0.04, 13.51, 33.66], [1.7, 12.05, 33.56]], "relaxed_positions_A": [[1.66, 0.96, 7.14], [0.0, 1.91, 8.8], [1.66, 0.95, 10.45], [3.31, 1.91, 13.73], [1.66, 0.96, 15.39], [3.31, 1.91, 17.05], [1.66, 0.96, 20.3], [3.31, 1.91, 21.95], [1.66, 0.96, 23.61], [0.01, 1.92, 26.85], [1.66, 0.97, 28.51], [0.01, 1.93, 30.17], [0.0, 3.82, 7.14], [1.66, 4.78, 8.8], [0.0, 3.82, 10.45], [1.66, 4.78, 13.73], [3.31, 3.82, 15.39], [1.66, 4.78, 17.05], [3.31, 3.82, 20.3], [1.66, 4.78, 21.95], [3.31, 3.82, 23.61], [1.66, 4.79, 26.84], [0.01, 3.84, 28.5], [1.66, 4.8, 30.15], [1.66, 6.69, 7.14], [0.0, 7.64, 8.8], [1.66, 6.69, 10.45], [0.0, 7.64, 13.73], [1.66, 6.69, 15.39], [0.0, 7.64, 17.05], [1.66, 6.69, 20.3], [0.0, 7.64, 21.95], [1.66, 6.69, 23.61], [0.01, 7.65, 26.84], [1.66, 6.7, 28.49], [0.01, 7.65, 30.15], [0.0, 9.55, 7.14], [1.66, 10.51, 8.8], [0.0, 9.55, 10.45], [1.66, 10.51, 13.73], [3.31, 9.56, 15.39], [1.66, 10.51, 17.05], [3.31, 9.56, 20.3], [1.66, 10.51, 21.95], [3.31, 9.56, 23.61], [1.66, 10.52, 26.84], [0.01, 9.56, 28.5], [1.66, 10.51, 30.16], [1.66, 12.42, 7.14], [0.0, 13.38, 8.8], [1.66, 12.42, 10.45], [0.0, 13.38, 13.73], [1.66, 12.42, 15.39], [0.0, 13.38, 17.05], [1.66, 12.42, 20.3], [0.0, 13.38, 21.95], [1.66, 12.42, 23.61], [0.01, 13.38, 26.85], [1.66, 12.42, 28.51], [0.01, 13.38, 30.16], [0.0, 15.29, 7.14], [1.66, 16.24, 8.8], [0.0, 15.29, 10.45], [1.66, 16.24, 13.73], [3.31, 15.29, 15.39], [1.66, 16.24, 17.05], [3.31, 15.29, 20.3], [1.66, 16.24, 21.95], [3.31, 15.29, 23.61], [1.66, 16.26, 26.85], [0.01, 15.3, 28.51], [1.66, 16.26, 30.16], [0.04, 9.83, 56.92], [1.69, 11.28, 56.92], [0.04, 9.14, 54.81], [1.7, 7.68, 54.8], [1.7, 9.81, 51.65], [0.05, 11.26, 51.64], [1.7, 9.11, 49.52], [0.05, 7.66, 49.51], [0.05, 9.81, 46.34], [1.7, 11.26, 46.33], [0.05, 9.11, 44.21], [1.7, 7.66, 44.2], [1.7, 9.81, 41.03], [0.05, 11.26, 41.02], [1.7, 9.11, 38.9], [0.05, 7.66, 38.89], [0.05, 9.78, 35.64], [1.7, 11.25, 35.68], [0.04, 9.14, 33.48], [1.7, 7.67, 33.46], [0.04, 5.53, 56.92], [1.69, 6.98, 56.92], [0.04, 4.84, 54.81], [1.7, 3.38, 54.8], [1.7, 5.51, 51.65], [0.05, 6.96, 51.64], [1.7, 4.81, 49.52], [0.05, 3.36, 49.51], [0.05, 5.51, 46.34], [1.7, 6.96, 46.33], [0.05, 4.81, 44.21], [1.7, 3.36, 44.2], [1.7, 5.51, 41.03], [0.05, 6.96, 41.02], [1.7, 4.81, 38.9], [0.05, 3.36, 38.89], [0.04, 5.5, 35.61], [1.7, 6.97, 35.61], [0.04, 4.8, 33.47], [1.7, 3.33, 33.49], [0.04, 1.23, 56.92], [1.69, 2.68, 56.92], [0.04, 0.54, 54.81], [1.7, 16.28, 54.8], [1.7, 1.21, 51.65], [0.05, 2.66, 51.64], [1.7, 0.51, 49.52], [0.05, 16.26, 49.51], [0.05, 1.21, 46.34], [1.7, 2.66, 46.33], [0.05, 0.51, 44.21], [1.7, 16.26, 44.2], [1.7, 1.21, 41.03], [0.05, 2.66, 41.02], [1.7, 0.51, 38.9], [0.05, 16.26, 38.89], [0.05, 1.22, 35.69], [1.7, 2.69, 35.64], [0.05, 0.46, 33.58], [1.7, 16.19, 33.63], [0.04, 14.13, 56.92], [1.69, 15.58, 56.92], [0.04, 13.43, 54.81], [1.7, 11.98, 54.8], [1.7, 14.11, 51.65], [0.05, 15.56, 51.64], [1.7, 13.41, 49.52], [0.05, 11.96, 49.51], [0.05, 14.11, 46.34], [1.7, 15.56, 46.33], [0.05, 13.41, 44.21], [1.7, 11.96, 44.2], [1.7, 14.11, 41.03], [0.05, 15.56, 41.02], [1.7, 13.41, 38.9], [0.05, 11.96, 38.89], [0.05, 14.1, 35.79], [1.7, 15.57, 35.79], [0.05, 13.47, 33.63], [1.7, 12.01, 33.57]], "largest_force_eV_per_A": 0.06}, "notes_on_the_results": {"warnings": ["r²SCAN all but closes P's gap, so its edges are less sure."]}, "run_times": ["structure search with the learned potential PET-MAD and D3 (152 atoms): 187 s on 16 vCPUs (Intel Xeon).", "r²SCAN+rVV10 potentials and edges of a bulk crystal in our DFT code, 2 runs (4 to 6 atoms): 5 to 6 s each on 16 vCPUs (AMD EPYC).", "HSE06 band edges of a bulk crystal in our DFT code, 2 runs (4 to 6 atoms): 7 to 9 s each on 16 vCPUs (AMD EPYC).", "r²SCAN+rVV10 relaxation of a slab in our DFT code, 3 runs (72 to 152 atoms): 74 to 386 s each on 16 vCPUs (AMD EPYC).", "r²SCAN+rVV10 single point of a slab in our DFT code, 3 runs (72 to 152 atoms): 40 to 387 s each on 16 vCPUs (AMD EPYC, Intel Xeon)."]}